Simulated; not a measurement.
{"formula": "MgIn19", "space_group": "P4/mmm", "property": "Bader charges", "method": {"name": "r²SCAN, with Bader's analysis of the density", "program": "our DFT code", "known_error": "In our tests on over 100 crystals, our DFT code's and VASP's mean charges of an element differed by 0.01 e in the median, and by about 0.3 e at most, in perchlorates, where our DFT code's match a calculation with all the electrons."}, "notes": ["Sites are numbered by element in the order of the structure's list, and are given only where an element's atoms differ by 0.05 e or more.", "A Bader charge is not an oxidation state: in a salt it's usually smaller, and in an alloy it also counts how the atoms share the space.", "Our own script averages the atoms' charges, and gives any maximum of the density on a bond between two like atoms of a non-metal or metalloid to those atoms.", "Electrons between the atoms, as in an electride, count as an atom's unless the density has a maximum there."], "values": {"mean_charges_e": {"Mg": 1.41, "In": -0.07}, "charges_of_unlike_sites_e": {"In1": -0.44, "In2": 0.0, "In3": 0.02, "In4": 0.0, "In5": 0.0, "In6": 0.0, "In7": -0.25, "In8": 0.0}, "mean_basin_volumes_Å3": {"Mg": 8.9, "In": 26.8}}, "structure": {"cell": {"a": 4.666, "c": 23.782}, "sites": [["Mg", "1a", 0, 0, 0], ["In", "1c", 0.5, 0.5, 0], ["In", "2e", 0, 0.5, 0.5], ["In", "2g", 0, 0, 0.1958], ["In", "2g", 0, 0, 0.3985], ["In", "2h", 0.5, 0.5, 0.1955], ["In", "2h", 0.5, 0.5, 0.3985], ["In", "4i", 0, 0.5, 0.095], ["In", "4i", 0, 0.5, 0.2972]], "relaxed_in": "r²SCAN", "starting_structure": "a guess, made by putting other elements into another crystal's structure, and relaxing or resizing it with learned potentials"}, "ground_state": {"method": "r²SCAN", "program": "our DFT code", "energy_above_hull_meV_per_atom": 22, "magnetic_order": "none"}, "notes_on_the_results": {"notes": ["The remaining notes are on the crystal's structure and ground state.", "Another structure of this formula, one built by analogy with a form of MgCd₄In₁₅, in space group P4/mmm, which starts out like the crystal and relaxes to a lower minimum, lies 5 meV per atom below the crystal."]}, "run_times": {"this_property": ["Our DFT code, r²SCAN single point with Bader charges (20 atoms, 400 k-points): 36 s on 16 vCPUs (Intel Xeon)."]}}